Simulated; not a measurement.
{"material": "I-43m Li₃NbO₄(110) on Pnma LaYO₃(100)", "family": "junctions of semiconductors and insulators", "design": {"substrate": "LaYO3", "film": "Li3NbO4", "fit": 1}, "method": "One abrupt interface between two stoichiometric slabs in vacuum, at 0 K, with the film strained to the substrate. Indices are on the axes of each space group's standard setting. Each crystal was relaxed beforehand in r²SCAN+rVV10 in VASP. The learned potential PET-MAD ranked its faces and endings, and with D3 chose the arrangement, and but for magnetic metals and some other magnets set the film's thinning and inner displacements and each slab's far face, which DFT holds as they are. r²SCAN+rVV10 in our DFT code (PAW, 480 eV, dipole correction) relaxed up to 6 Å on each side of the interface, and the same atoms of each slab alone, for up to three pairs of endings. The values are those of the pair with the highest work of separation less the cost of its two cuts, which is the potential's less what the bare slabs gain in DFT. Band edges are those of the unstrained bulk crystals in HSE06, plus any spin–orbit shift from r²SCAN in VASP, lined up by the atoms' potentials in each slab's middle, and followed to the interface along any field there.", "check_against_measurements": {"summary": "The valence offsets were compared with published measurements on 103 pairs, whatever face was measured, and the conduction offsets on 40, many of them derived from measured gaps. They were 0.91 and 0.93 eV off (root mean square). Half of the valence offsets were within 0.38 eV, but 19 missed by over 1 eV, and the worst by 3.9 eV. Sorted afterwards, those with a face that is said to be made neutral by a partly filled plane, or with a warning of a field, did no better than predicting no change, and those with a gap of over 6 eV were about 1.2 eV off. The work and the dipole are unchecked. About a fifth of the library was added after this comparison: most of its magnets, ordered alloys and semimetals, every crystal of over 24 atoms, and those with Pr, Nd or a noble gas.", "properties": {"valence offset": {"bar": "missed, with a mean error in a change of 0.92 eV, against a bar of 0.35 and 1.76 for predicting no change", "least_change_taken_as_resolved": "0.95 eV"}, "conduction offset": {"bar": "missed, with a mean error in a change of 0.70 eV, against a bar of 0.35 and 1.42 for predicting no change", "least_change_taken_as_resolved": "0.95 eV"}}}, "warnings": ["Only those faces of Li₃NbO₄ that have small cells were tried, so it may have one of lower energy.", "Nothing tests how far the two crystals would react in time, or whether this interface could be grown. Other faces, endings or oxygen contents can give very different values."], "caution": "Some of these results are doubtful; see the notes after them.", "substrate": {"formula": "LaYO3", "space_group": "Pnma", "lattice_lengths_A": [6.075, 8.487, 5.868], "face": "(100)", "cells_in_the_ending": 1, "outer_planes_before_relaxing": "O₂, LaO at 0.8 Å, Y₂ at 1.2 Å, LaO at 1.5 Å", "on_the_relaxed_bare_face": "each element's outermost atom lies at a depth of 0.0 Å for O, 0.7 Å for La and 0.8 Å for Y", "hse06_gap_eV": 6.36, "r2scan_rvv10_gap_without_spin_orbit_coupling_eV": 4.99, "spin_orbit_coupling_included": true, "bare_ionisation_energy_eV": 6.53, "bare_electron_affinity_eV": 0.17}, "film": {"formula": "Li3NbO4", "space_group": "I-43m", "lattice_lengths_A": [8.359, 8.359, 8.359], "face": "(110)", "cells_in_the_ending": 1, "outer_planes_before_relaxing": "Li₂O₂, Li₃NbO₃ at 1.4 Å, O at 1.5 Å, Li₂Nb₂O₄ at 2.9 Å (the cut goes through a plane of Li₄O₄, and leaves it partly filled, with Li₂O₂)", "on_the_relaxed_bare_face": "each element's outermost atom lies at a depth of 0.0 Å for O, 0.2 Å for Li and 1.0 Å for Nb", "note": "The lattice lengths are the unstrained crystal's, and the bare levels the strained film's.", "hse06_gap_eV": 5.48, "r2scan_rvv10_gap_without_spin_orbit_coupling_eV": 4.44, "spin_orbit_coupling_included": true, "bare_ionisation_energy_eV": 7.24, "bare_electron_affinity_eV": 1.75}, "fit": "2 cells of Li₃NbO₄(110) on 2 of LaYO₃(100), with [001] along [010], in 99.6 Å² and 312 atoms; the film is strained by +1.5% and −0.7% in the plane and −0.3% along its normal", "values": {"valence_offset_eV": -1.03, "conduction_offset_eV": -1.9, "work_of_separation_J_per_m2": 1.02, "shortest_distance_across_A": 1.82, "interface_dipole_eV": -0.32, "alignment": "staggered (type II), with the lower conduction edge in Li₃NbO₄ and the higher valence edge in LaYO₃"}, "standard_errors": {}, "definitions": {"valence_offset_eV": "The film's valence edge less the substrate's.", "conduction_offset_eV": "The film's conduction edge less the substrate's.", "work_of_separation_J_per_m2": "The energy to part the interface into two relaxed slabs, with the film still strained.", "shortest_distance_across_A": "The shortest distance between an atom of the substrate and one of the film.", "interface_dipole_eV": "How far joining raises the film's levels against the substrate's, from where a common vacuum level puts them."}, "search": ["the learned potential PET-MAD, with D3's dispersion, relaxed 30 placings of 2 pairs of endings, and has a work of separation of 1.25 J/m² for this one", "LaYO₃ ends, before relaxing and in one cell of its face, in O₂, LaO at 0.8 Å, Y₂ at 1.2 Å, LaO at 1.5 Å", "Li₃NbO₄ ends, before relaxing and in one cell of its face, in Li₂O₂, Li₃NbO₃ at 1.4 Å, O at 1.5 Å, Li₂Nb₂O₄ at 2.9 Å (the cut goes through a plane of Li₄O₄, and leaves it partly filled, with Li₂O₂)"], "other_endings": ["in the same DFT with Li₃NbO₄ ending in Li₂O₂, Li₃NbO₃ at 1.5 Å, O at 1.7 Å (the cut goes through a plane of Li₄O₄, and leaves it partly filled, with Li₂O₂), which ranks 0.07 J/m² behind: valence offset −1.15 eV, conduction offset −2.02 eV, dipole −0.57 eV and work of separation 1.06 J/m², with a bare ionisation energy of 7.11 eV for Li₃NbO₄ and Li–O nearest across (its joined cell's furthest atom, of Li, moved 3.26 Å; less sure, for a rearranged joined cell and a rearranged bare slab)"], "bonding": "shortest distance across 1.82 Å (Li–O, the film's atom first); contacts within 1.17 times their covalent radii and 0.7 Å of both atoms' shortest: Li–O 7.0 per nm² at 1.82–2.16 Å, O–Y 4.0 per nm² at 2.42–2.45 Å, O–La 3.0 per nm² at 2.86–3.18 Å, Li–La 1.0 per nm² at 3.07 Å, Nb–La 1.0 per nm² at 4.08 Å", "structure": {"cell_A": [[0.0, 8.487, 0.0], [-11.735, 0.0, 0.0], [0.0, 0.0, 50.4]], "symbols": "O O O La Y Y La O O O O O O La Y Y La O O O O O O La Y Y La O O O O O O La Y Y La O O O O O O La Y Y La O O O O O O La Y Y La O O O O O O La Y Y La O O O O O O La Y Y La O O O O O O La Y Y La O O O O O O La Y Y La O O O O O O La Y Y La O O O O O O La Y Y La O O O O O Li Li Nb Li Li O Li O O O Li Li Nb Nb O O O O O O O Li O Li Li Nb Li Li O O O O Li Li Nb Li Li O Li O O O Li Li Nb Nb O O O O O O O Li O Li Li Nb Li Li O O O O Li Li Nb Li Li O Li O O O Li Li Nb Nb O O O O O O O Li O Li Li Nb Li Li O O O O Li Li Nb Li Li O Li O O O Li Li Nb Nb O O O O O O O Li O Li Li Nb Li Li O O O O Li Li Nb Li Li O Li O O O Li Li Nb Nb O O O O O O O Li O Li Li Nb Li Li O O O O Li Li Nb Li Li O Li O O O Li Li Nb Nb O O O O O O O Li O Li Li Nb Li Li O O", "substrate_atoms": 120, "positions_from_the_learned_potential_A": [[-0.75, 4.11, 7.53], [-0.75, 0.13, 7.53], [-3.59, 2.12, 8.0], [-5.92, 6.36, 8.18], [-2.77, 0.1, 8.39], [-2.77, 4.14, 8.39], [-11.67, 2.12, 8.48], [-2.29, 6.36, 8.6], [-4.6, 4.88, 9.55], [-4.6, 7.86, 9.55], [-1.86, 3.69, 10.26], [-1.86, 0.55, 10.26], [-5.1, 2.12, 10.94], [-3.07, 6.37, 11.03], [-5.84, 0.01, 11.34], [-5.84, 4.23, 11.34], [-2.85, 2.12, 11.7], [-0.72, 6.37, 11.64], [-4.06, 4.83, 12.55], [-4.06, 7.9, 12.55], [-1.13, 3.66, 13.23], [-1.13, 0.59, 13.23], [-3.7, 2.12, 14.04], [-5.77, 6.37, 14.1], [-2.93, 0.0, 14.41], [-2.93, 4.24, 14.41], [-0.09, 2.12, 14.71], [-2.17, 6.37, 14.77], [-4.74, 4.83, 15.59], [-4.74, 7.9, 15.59], [-1.81, 3.66, 16.27], [-1.81, 0.59, 16.27], [-5.1, 2.12, 17.08], [-3.03, 6.37, 17.14], [-5.87, 0.0, 17.44], [-5.87, 4.24, 17.44], [-2.84, 2.12, 17.75], [-0.76, 6.37, 17.81], [-4.06, 4.83, 18.62], [-4.06, 7.9, 18.62], [-1.13, 3.66, 19.3], [-1.13, 0.59, 19.3], [-3.54, 2.15, 20.16], [-5.7, 6.36, 20.13], [-2.88, 0.02, 20.71], [-2.87, 4.24, 20.49], [-0.04, 2.18, 20.74], [-2.13, 6.37, 20.88], [-4.59, 4.92, 21.76], [-5.11, 8.26, 21.19], [-1.82, 3.8, 22.58], [-1.33, 0.93, 22.15], [-4.97, 2.12, 23.34], [-2.81, 5.96, 23.28], [-5.45, 8.43, 23.32], [-5.76, 4.24, 23.53], [-2.72, 1.99, 23.8], [-0.56, 6.28, 23.91], [-4.0, 4.6, 24.86], [-3.31, 8.18, 23.05], [-6.62, 4.11, 7.53], [-6.62, 0.13, 7.53], [-9.45, 2.12, 8.0], [-0.05, 6.36, 8.18], [-8.63, 0.1, 8.39], [-8.63, 4.14, 8.39], [-5.81, 2.12, 8.48], [-8.16, 6.36, 8.6], [-10.47, 4.88, 9.55], [-10.47, 7.86, 9.55], [-7.73, 3.69, 10.26], [-7.73, 0.55, 10.26], [-10.96, 2.12, 10.94], [-8.94, 6.37, 11.03], [-11.71, 0.01, 11.34], [-11.7, 4.23, 11.34], [-8.71, 2.12, 11.7], [-6.59, 6.37, 11.64], [-9.93, 4.83, 12.55], [-9.93, 7.9, 12.55], [-6.99, 3.66, 13.23], [-6.99, 0.59, 13.23], [-9.56, 2.12, 14.04], [-11.64, 6.37, 14.1], [-8.8, 0.0, 14.41], [-8.8, 4.24, 14.41], [-5.96, 2.12, 14.71], [-8.04, 6.37, 14.77], [-10.61, 4.83, 15.59], [-10.61, 7.9, 15.59], [-7.68, 3.66, 16.27], [-7.68, 0.59, 16.27], [-10.97, 2.12, 17.08], [-8.89, 6.37, 17.14], [0.0, 0.0, 17.44], [0.0, 4.24, 17.44], [-8.71, 2.12, 17.75], [-6.63, 6.37, 17.81], [-9.93, 4.83, 18.62], [-9.93, 7.9, 18.62], [-6.99, 3.66, 19.3], [-6.99, 0.59, 19.3], [-9.37, 2.07, 20.62], [-11.65, 6.38, 20.14], [-8.71, 8.39, 20.52], [-8.76, 4.33, 20.71], [-5.86, 2.09, 20.67], [-7.91, 6.36, 20.94], [-11.03, 4.5, 21.21], [-10.43, 7.73, 21.84], [-7.19, 3.35, 22.1], [-7.6, 0.35, 22.57], [-11.06, 2.18, 23.49], [-8.53, 6.77, 23.56], [-11.62, 8.42, 23.54], [-11.38, 4.38, 23.35], [-8.75, 2.19, 23.32], [-6.24, 6.44, 23.91], [-9.22, 4.68, 23.05], [-9.73, 0.09, 24.8], [-7.23, 4.03, 42.87], [-10.25, 4.03, 42.87], [-10.42, 2.2, 42.66], [-7.06, 2.2, 42.66], [-8.74, 4.11, 41.85], [-0.07, 8.41, 41.39], [-5.67, 8.42, 41.39], [-8.74, 2.09, 41.63], [-8.73, 0.2, 41.2], [-11.68, 1.94, 41.37], [-5.79, 1.95, 41.37], [-8.74, 6.13, 41.35], [-7.32, 1.92, 40.02], [-10.15, 1.91, 40.02], [-10.39, 6.38, 40.03], [-7.09, 6.37, 40.03], [-1.52, 8.48, 40.03], [-4.22, 8.48, 40.03], [-7.28, 8.27, 40.08], [-10.19, 8.27, 40.08], [-8.74, 6.15, 38.67], [-5.72, 2.0, 38.59], [-0.02, 2.0, 38.59], [-8.74, 0.06, 38.58], [-8.74, 2.12, 38.6], [-5.88, 8.42, 38.42], [-11.6, 8.42, 38.42], [-8.74, 3.99, 38.39], [-7.14, 1.97, 37.18], [-10.33, 1.96, 37.18], [-10.15, 4.15, 37.17], [-7.32, 4.15, 37.17], [-7.32, 8.39, 37.02], [-10.15, 8.39, 37.03], [-4.46, 1.96, 37.01], [-1.28, 1.97, 37.01], [-8.74, 8.23, 35.81], [-5.72, 8.41, 35.76], [-0.01, 8.41, 35.75], [-8.74, 6.36, 35.6], [-8.73, 4.3, 35.58], [-5.87, 1.99, 35.57], [-11.6, 1.99, 35.57], [-8.74, 1.9, 35.5], [-1.45, 1.83, 34.15], [-4.29, 1.83, 34.15], [-10.39, 2.15, 34.15], [-7.09, 2.15, 34.15], [-7.41, 8.49, 34.15], [-10.08, 8.48, 34.15], [-7.29, 4.02, 34.15], [-10.18, 4.02, 34.15], [-8.74, 1.9, 32.8], [-11.6, 1.99, 32.73], [-5.87, 1.99, 32.73], [-8.73, 4.3, 32.72], [-8.74, 6.36, 32.69], [-0.01, 8.41, 32.55], [-5.72, 8.42, 32.55], [-8.74, 8.23, 32.49], [-1.28, 1.97, 31.29], [-4.46, 1.96, 31.29], [-10.15, 8.39, 31.28], [-7.32, 8.39, 31.28], [-7.32, 4.15, 31.13], [-10.15, 4.15, 31.13], [-10.33, 1.96, 31.12], [-7.15, 1.97, 31.12], [-8.74, 3.98, 29.92], [-11.6, 8.44, 29.9], [-5.89, 8.41, 29.93], [-8.75, 2.11, 29.71], [-8.75, 0.07, 29.69], [-0.04, 2.01, 29.69], [-5.72, 2.0, 29.71], [-8.75, 6.13, 29.61], [-7.34, 1.8, 28.32], [-10.17, 1.86, 28.27], [-4.51, 2.18, 28.29], [-7.11, 6.38, 28.28], [-1.55, 0.02, 28.25], [-4.21, 8.47, 28.26], [-7.32, 8.25, 28.18], [-10.21, 8.28, 28.21], [-8.74, 6.09, 26.87], [-5.78, 1.91, 26.97], [-11.73, 1.99, 26.92], [-9.02, 0.05, 26.62], [-8.76, 2.13, 26.78], [-5.71, 8.4, 27.01], [-0.03, 0.01, 26.93], [-8.8, 4.04, 26.54], [-7.1, 2.11, 25.87], [-10.59, 1.97, 25.49], [-10.33, 4.02, 25.5], [-7.34, 3.85, 25.3], [-1.37, 8.27, 42.87], [-4.38, 8.27, 42.87], [-4.55, 6.45, 42.66], [-1.19, 6.45, 42.66], [-2.87, 8.36, 41.85], [-5.94, 4.17, 41.39], [-11.53, 4.17, 41.39], [-2.87, 6.34, 41.63], [-2.87, 4.44, 41.2], [-5.82, 6.18, 41.37], [-11.66, 6.19, 41.37], [-2.87, 1.89, 41.35], [-1.46, 6.16, 40.02], [-4.28, 6.15, 40.02], [-4.52, 2.13, 40.03], [-1.22, 2.13, 40.03], [-7.39, 4.24, 40.03], [-10.09, 4.24, 40.03], [-1.41, 4.02, 40.08], [-4.33, 4.02, 40.08], [-2.87, 1.9, 38.67], [-11.59, 6.24, 38.59], [-5.89, 6.24, 38.59], [-2.87, 4.3, 38.58], [-2.87, 6.36, 38.6], [-0.01, 4.17, 38.42], [-5.73, 4.17, 38.42], [-2.87, 8.24, 38.39], [-1.28, 6.21, 37.18], [-4.46, 6.21, 37.18], [-4.29, 8.39, 37.17], [-1.45, 8.39, 37.17], [-1.46, 4.15, 37.02], [-4.29, 4.15, 37.03], [-10.33, 6.21, 37.01], [-7.15, 6.21, 37.01], [-2.87, 3.99, 35.81], [-11.59, 4.17, 35.76], [-5.88, 4.17, 35.75], [-2.87, 2.12, 35.6], [-2.87, 0.06, 35.58], [-0.01, 6.23, 35.57], [-5.73, 6.23, 35.57], [-2.87, 6.14, 35.5], [-7.32, 6.07, 34.15], [-10.16, 6.07, 34.15], [-4.52, 6.39, 34.15], [-1.22, 6.4, 34.15], [-1.54, 4.24, 34.15], [-4.21, 4.24, 34.15], [-1.43, 8.26, 34.15], [-4.31, 8.26, 34.15], [-2.87, 6.15, 32.8], [-5.74, 6.23, 32.73], [-0.01, 6.23, 32.73], [-2.86, 0.06, 32.72], [-2.87, 2.12, 32.69], [-5.88, 4.17, 32.55], [-11.59, 4.17, 32.55], [-2.87, 3.99, 32.49], [-7.14, 6.21, 31.29], [-10.33, 6.21, 31.29], [-4.29, 4.15, 31.28], [-1.45, 4.15, 31.28], [-1.46, 8.39, 31.13], [-4.29, 8.39, 31.13], [-4.46, 6.21, 31.12], [-1.28, 6.21, 31.12], [-2.87, 8.23, 29.92], [-5.73, 4.18, 29.92], [-0.03, 4.16, 29.92], [-2.88, 6.36, 29.7], [-2.86, 4.33, 29.7], [-5.91, 6.24, 29.71], [-11.59, 6.24, 29.71], [-2.89, 1.9, 29.61], [-1.47, 6.06, 28.26], [-4.32, 6.09, 28.32], [-10.39, 6.4, 28.29], [-1.26, 2.18, 28.26], [-7.42, 4.22, 28.22], [-10.09, 4.22, 28.25], [-1.44, 4.04, 28.22], [-4.35, 4.05, 28.21], [-2.91, 1.91, 26.9], [-11.65, 6.19, 26.96], [-5.82, 6.17, 26.98], [-3.19, 4.49, 26.59], [-2.74, 6.42, 26.74], [-11.6, 4.18, 26.97], [-5.86, 4.19, 26.84], [-2.93, 8.28, 26.58], [-1.04, 6.57, 25.64], [-5.0, 6.31, 25.4], [-4.46, 8.29, 25.5], [-1.46, 0.04, 25.39]], "relaxed_positions_A": [[-0.75, 4.11, 7.53], [-0.75, 0.13, 7.53], [-3.59, 2.12, 8.0], [-5.92, 6.36, 8.18], [-2.77, 0.1, 8.39], [-2.77, 4.14, 8.39], [-11.67, 2.12, 8.48], [-2.29, 6.36, 8.6], [-4.6, 4.88, 9.55], [-4.6, 7.86, 9.55], [-1.86, 3.69, 10.26], [-1.86, 0.55, 10.26], [-5.1, 2.12, 10.94], [-3.07, 6.37, 11.03], [-5.84, 0.01, 11.34], [-5.84, 4.23, 11.34], [-2.85, 2.12, 11.7], [-0.72, 6.37, 11.64], [-4.06, 4.83, 12.55], [-4.06, 7.9, 12.55], [-1.13, 3.66, 13.23], [-1.13, 0.59, 13.23], [-3.7, 2.12, 14.04], [-5.77, 6.37, 14.1], [-2.93, 0.0, 14.41], [-2.93, 4.24, 14.41], [-0.09, 2.12, 14.71], [-2.17, 6.37, 14.77], [-4.74, 4.83, 15.59], [-4.74, 7.9, 15.59], [-1.81, 3.66, 16.27], [-1.81, 0.59, 16.27], [-5.1, 2.12, 17.08], [-3.03, 6.37, 17.14], [-5.87, 0.0, 17.44], [-5.87, 4.24, 17.44], [-2.84, 2.12, 17.75], [-0.76, 6.37, 17.81], [-4.06, 4.83, 18.62], [-4.06, 7.9, 18.62], [-1.13, 3.66, 19.3], [-1.13, 0.59, 19.3], [-3.53, 2.16, 20.2], [-5.7, 6.36, 20.11], [-2.88, 0.01, 20.7], [-2.87, 4.25, 20.48], [-0.04, 2.17, 20.73], [-2.13, 6.37, 20.9], [-4.59, 4.92, 21.77], [-5.09, 8.25, 21.2], [-1.82, 3.81, 22.59], [-1.32, 0.91, 22.15], [-4.99, 2.11, 23.38], [-2.82, 5.97, 23.28], [-5.45, 8.43, 23.32], [-5.77, 4.25, 23.53], [-2.73, 1.99, 23.78], [-0.56, 6.27, 23.93], [-4.01, 4.61, 24.89], [-3.3, 8.19, 23.07], [-6.62, 4.11, 7.53], [-6.62, 0.13, 7.53], [-9.45, 2.12, 8.0], [-0.05, 6.36, 8.18], [-8.63, 0.1, 8.39], [-8.63, 4.14, 8.39], [-5.81, 2.12, 8.48], [-8.16, 6.36, 8.6], [-10.47, 4.88, 9.55], [-10.47, 7.86, 9.55], [-7.73, 3.69, 10.26], [-7.73, 0.55, 10.26], [-10.96, 2.12, 10.94], [-8.94, 6.37, 11.03], [-11.71, 0.01, 11.34], [-11.7, 4.23, 11.34], [-8.71, 2.12, 11.7], [-6.59, 6.37, 11.64], [-9.93, 4.83, 12.55], [-9.93, 7.9, 12.55], [-6.99, 3.66, 13.23], [-6.99, 0.59, 13.23], [-9.56, 2.12, 14.04], [-11.64, 6.37, 14.1], [-8.8, 0.0, 14.41], [-8.8, 4.24, 14.41], [-5.96, 2.12, 14.71], [-8.04, 6.37, 14.77], [-10.61, 4.83, 15.59], [-10.61, 7.9, 15.59], [-7.68, 3.66, 16.27], [-7.68, 0.59, 16.27], [-10.97, 2.12, 17.08], [-8.89, 6.37, 17.14], [0.0, 0.0, 17.44], [0.0, 4.24, 17.44], [-8.71, 2.12, 17.75], [-6.63, 6.37, 17.81], [-9.93, 4.83, 18.62], [-9.93, 7.9, 18.62], [-6.99, 3.66, 19.3], [-6.99, 0.59, 19.3], [-9.36, 2.06, 20.68], [-11.64, 6.37, 20.12], [-8.71, 8.38, 20.51], [-8.75, 4.33, 20.7], [-5.86, 2.09, 20.67], [-7.91, 6.36, 20.96], [-11.01, 4.5, 21.22], [-10.42, 7.75, 21.85], [-7.19, 3.37, 22.1], [-7.59, 0.34, 22.57], [-11.1, 2.18, 23.52], [-8.54, 6.77, 23.55], [-11.63, 8.41, 23.54], [-11.37, 4.38, 23.35], [-8.76, 2.19, 23.29], [-6.24, 6.45, 23.94], [-9.22, 4.67, 23.07], [-9.74, 0.09, 24.83], [-7.22, 4.03, 42.91], [-10.24, 4.03, 42.9], [-10.41, 2.21, 42.7], [-7.05, 2.21, 42.7], [-8.73, 4.12, 41.88], [-0.07, 8.42, 41.43], [-5.66, 8.42, 41.42], [-8.73, 2.1, 41.66], [-8.73, 0.2, 41.24], [-11.68, 1.95, 41.41], [-5.78, 1.95, 41.41], [-8.73, 6.14, 41.39], [-7.32, 1.92, 40.06], [-10.14, 1.91, 40.06], [-10.38, 6.38, 40.06], [-7.08, 6.38, 40.06], [-1.51, 8.48, 40.07], [-4.21, 8.49, 40.07], [-7.27, 8.27, 40.11], [-10.19, 8.27, 40.11], [-8.73, 6.15, 38.71], [-5.71, 2.01, 38.63], [-0.01, 2.0, 38.63], [-8.73, 0.06, 38.62], [-8.73, 2.12, 38.64], [-5.87, 8.42, 38.45], [-11.59, 8.42, 38.45], [-8.73, 4.0, 38.43], [-7.13, 1.97, 37.21], [-10.32, 1.97, 37.21], [-10.15, 4.16, 37.2], [-7.31, 4.15, 37.2], [-7.32, 8.4, 37.06], [-10.14, 8.4, 37.06], [-4.45, 1.97, 37.05], [-1.27, 1.97, 37.05], [-8.73, 8.24, 35.84], [-5.71, 8.42, 35.79], [-0.0, 8.42, 35.79], [-8.73, 6.37, 35.64], [-8.73, 4.31, 35.62], [-5.87, 1.99, 35.6], [-11.59, 1.99, 35.6], [-8.73, 1.91, 35.54], [-1.45, 1.84, 34.18], [-4.28, 1.83, 34.18], [-10.38, 2.15, 34.18], [-7.08, 2.16, 34.18], [-7.4, 8.49, 34.18], [-10.07, 8.48, 34.18], [-7.29, 4.03, 34.18], [-10.17, 4.02, 34.19], [-8.73, 1.91, 32.83], [-11.6, 1.99, 32.77], [-5.86, 1.99, 32.77], [-8.72, 4.31, 32.75], [-8.73, 6.37, 32.73], [-0.01, 8.42, 32.58], [-5.72, 8.42, 32.58], [-8.73, 8.24, 32.53], [-1.27, 1.97, 31.32], [-4.45, 1.97, 31.32], [-10.15, 8.4, 31.31], [-7.31, 8.4, 31.31], [-7.32, 4.15, 31.17], [-10.14, 4.15, 31.17], [-10.32, 1.97, 31.16], [-7.14, 1.97, 31.15], [-8.73, 3.98, 29.94], [-11.6, 8.44, 29.91], [-5.87, 8.41, 29.93], [-8.74, 2.11, 29.75], [-8.74, 0.07, 29.7], [-0.04, 2.01, 29.73], [-5.71, 2.01, 29.74], [-8.74, 6.14, 29.65], [-7.33, 1.81, 28.34], [-10.16, 1.87, 28.29], [-4.5, 2.19, 28.31], [-7.11, 6.38, 28.3], [-1.53, 0.02, 28.29], [-4.21, 8.47, 28.3], [-7.3, 8.25, 28.23], [-10.2, 8.28, 28.24], [-8.73, 6.09, 26.93], [-5.78, 1.92, 26.99], [-11.71, 1.99, 26.95], [-9.02, 0.08, 26.64], [-8.73, 2.13, 26.82], [-5.7, 8.4, 27.03], [-0.01, 0.0, 26.94], [-8.78, 4.04, 26.56], [-7.08, 2.09, 25.85], [-10.6, 1.97, 25.48], [-10.31, 4.02, 25.53], [-7.32, 3.86, 25.34], [-1.36, 8.28, 42.91], [-4.37, 8.28, 42.9], [-4.54, 6.45, 42.7], [-1.18, 6.45, 42.7], [-2.86, 8.36, 41.88], [-5.93, 4.17, 41.43], [-11.53, 4.18, 41.42], [-2.86, 6.34, 41.66], [-2.86, 4.45, 41.24], [-5.81, 6.19, 41.41], [-11.65, 6.2, 41.41], [-2.86, 1.89, 41.39], [-1.45, 6.16, 40.06], [-4.28, 6.16, 40.06], [-4.51, 2.14, 40.06], [-1.21, 2.14, 40.06], [-7.38, 4.24, 40.07], [-10.08, 4.24, 40.07], [-1.4, 4.03, 40.11], [-4.32, 4.03, 40.11], [-2.86, 1.91, 38.71], [-11.58, 6.25, 38.63], [-5.88, 6.25, 38.63], [-2.86, 4.31, 38.62], [-2.86, 6.36, 38.64], [-0.0, 4.18, 38.45], [-5.72, 4.18, 38.45], [-2.86, 8.24, 38.43], [-1.27, 6.22, 37.21], [-4.45, 6.21, 37.21], [-4.28, 8.4, 37.2], [-1.45, 8.4, 37.2], [-1.45, 4.15, 37.06], [-4.28, 4.15, 37.06], [-10.32, 6.21, 37.05], [-7.14, 6.22, 37.05], [-2.86, 3.99, 35.84], [-11.58, 4.18, 35.79], [-5.87, 4.17, 35.79], [-2.86, 2.12, 35.64], [-2.86, 0.06, 35.62], [0.0, 6.24, 35.6], [-5.72, 6.24, 35.6], [-2.86, 6.15, 35.54], [-7.31, 6.08, 34.18], [-10.15, 6.08, 34.18], [-4.51, 6.4, 34.18], [-1.21, 6.4, 34.18], [-1.53, 4.25, 34.18], [-4.2, 4.24, 34.18], [-1.42, 8.27, 34.18], [-4.31, 8.27, 34.19], [-2.86, 6.15, 32.83], [-5.73, 6.24, 32.77], [0.0, 6.24, 32.77], [-2.86, 0.06, 32.75], [-2.86, 2.12, 32.73], [-5.87, 4.17, 32.58], [-11.58, 4.18, 32.58], [-2.86, 3.99, 32.53], [-7.13, 6.22, 31.32], [-10.32, 6.21, 31.32], [-4.28, 4.16, 31.31], [-1.45, 4.15, 31.31], [-1.45, 8.4, 31.17], [-4.28, 8.4, 31.17], [-4.45, 6.21, 31.16], [-1.27, 6.22, 31.15], [-2.86, 8.24, 29.95], [-5.73, 4.18, 29.92], [-0.01, 4.16, 29.92], [-2.87, 6.37, 29.74], [-2.86, 4.33, 29.71], [-5.9, 6.25, 29.75], [-11.57, 6.25, 29.75], [-2.88, 1.91, 29.65], [-1.45, 6.06, 28.29], [-4.31, 6.1, 28.34], [-10.38, 6.4, 28.31], [-1.25, 2.18, 28.29], [-7.41, 4.22, 28.27], [-10.08, 4.22, 28.3], [-1.43, 4.05, 28.26], [-4.33, 4.05, 28.24], [-2.89, 1.91, 26.95], [-11.64, 6.19, 26.99], [-5.81, 6.18, 27.01], [-3.18, 4.5, 26.6], [-2.73, 6.43, 26.79], [-11.59, 4.18, 26.99], [-5.83, 4.19, 26.82], [-2.92, 8.28, 26.6], [-1.04, 6.56, 25.67], [-4.99, 6.31, 25.41], [-4.45, 8.28, 25.54], [-1.45, 0.03, 25.43]], "largest_force_eV_per_A": 0.046}, "notes_on_the_results": {"warnings": ["Li₃NbO₄'s bare levels, and so the dipole, are those of its partly filled plane, and may be far from a real surface's. So may the line-up, where the crystals hardly bond.", "The joined cell has rearranged, moving an atom of O in LaYO₃ by 1.8 Å, and another search could end elsewhere."]}, "run_times": ["structure search with the learned potential PET-MAD and D3 (312 atoms): 1,212 s on 16 vCPUs (Intel Xeon).", "r²SCAN+rVV10 potentials and edges of a bulk crystal in our DFT code, 2 runs (20 to 32 atoms): 8 to 9 s each on 16 vCPUs (AMD EPYC).", "HSE06 band edges of a bulk crystal in our DFT code, 2 runs (20 to 32 atoms): 17 to 29 s each on 60 vCPUs (AMD EPYC).", "r²SCAN+rVV10 relaxation of a slab in our DFT code, 5 runs (120 to 312 atoms): 84 to 1,217 s each on 16 vCPUs (AMD EPYC, Intel Xeon).", "r²SCAN+rVV10 single point of a slab in our DFT code, 5 runs (120 to 312 atoms): 114 to 532 s each on 16 vCPUs (AMD EPYC, Intel Xeon)."]}